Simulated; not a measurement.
{"film": "amorphous In–Ga–Zn oxide (In:Ga:Zn = 1:3:2)", "defect": "an added N₂ molecule", "series": "N₂ molecules in amorphous In–Ga–Zn oxide (In:Ga:Zn = 1:3:2), from site to site", "method": "Plane-wave PAW DFT in our DFT code, at the one k-point (¼, ¼, ¼) and at the film's own fixed lattice. r²SCAN found the structures, with the middle of a smooth cutoff at 330 eV in the searches and then at 540 eV. HSE06, DD-PBE0 and HISS are single points at those structures, at 510 eV. DD-PBE0 has 1/ε∞ = 0.294 of exact exchange, by the film's calculated ε∞, and HISS is a double range-separated hybrid. An even number of electrons was relaxed without spin, and then tested for a lower magnetic state in r²SCAN, but not in the hybrids. \"HSE06, relaxed\" is no single point, but has each structure converged again in HSE06. At each charge DFT relaxed starting structures about the site. Where a first round of those gave a form of the wanted sort, with an even number of electrons, a learned potential proposed more. The lowest form of that sort was taken, which needn't be the lowest in the cell. Where hops were searched, it then settled, step by step, into any lower minimum that it reaches with its charge kept, either over less than 0.2 eV or, if that minimum is no hop away, by a way no higher than its lowest hop. The film wasn't annealed about it. Only whole, neutral N₂ was searched. The first starts lay within about 3.5 Å of the chosen O, and were followed wherever they relaxed to. No dispersion correction was added, which would lower a molecule's energy in the film. Its turning and rattling are treated as harmonic vibrations, which is crude in a wide void. A hop moves the defect by over 1.5 Å, or changes which anions are bonded to each other. It keeps its charge all the way, and in r²SCAN has a barrier back of at least 0.15 eV. Ways on which the charge leaves for a band weren't aimed at, and don't count. A hop may only cross the void that it's in, and leaving that can take several times as much, so the lowest doesn't show how mobile it is. It starts beside its cell's widest void, so the barriers to leaving that are probably higher than those between narrower places. A hop's barrier is r²SCAN's highest saddle over the start, with no zero-point energy or correction for images. Where it has several, those within 0.1 eV of that one were tested too, and some lower ones, as where its prefactor is large. Its rate adds the waiting time over any of them that lengthens the wait by a quarter or more in some method. An untested one may still be the slowest. A rate is along that one way, and counts no time in any minimum but the start. A hop's end may fall further. A single hop may be undone, so these aren't the activation energies of diffusion. Climbing-image nudged elastic bands (NEBs) ran towards the likeliest neighbouring minima. A saddle was sought at each hump, and any that converged was relaxed down both sides, until saddles, or NEBs with no hump, joined the two ends, or a few rounds had run. The lowest hops found are given, with each sort of end in turn. Rates are from harmonic transition-state theory with quantum modes and no thermal expansion, times Skodje and Truhlar's tunnelling factor for a parabolic barrier. A prefactor is one saddle's rate divided by exp(−barrier/kT), so it includes the zero-point energy, which the barrier leaves out. Every method's rate has r²SCAN's prefactor, in which any other mode within 15 cm⁻¹ of zero counts as 15. The modes are the whole cell's, at the lower cutoff. Structures and charges are r²SCAN's. A way that was still unjoined after a few rounds of NEBs was dropped, unless those put it under every joined hop, in which case more were run. In, Ga and Zn count as bonded to O, F or N within 2.65, 2.35 and 2.5 Å, and to Cl within 0.35 more. Two anions are bonded within 2.1 Å, or 2.3 with Cl. A metal's count of O leaves out an added O₂. Its bond to O is broken or made if it passes that length by 0.15 Å on both sides.", "film's_making": "The film is modelled by 8 cubic, periodic and stoichiometric cells of 168 atoms, with no surface and no hydrogen of their own. A learned potential cooled each from a melt, at 10 K/ps from 1,900 to 700 K, at no pressure. r²SCAN relaxed the cells to zero pressure, though a cube keeps a shear stress of about 1 GPa, and aged them: it put a vacancy (neutral, and +2) or a proton at each O, or a hydride beside each metal atom, relaxed, undid that and relaxed again, and kept any form that was over 0.04 eV lower with no O–O or metal–metal bond. A wider search can still find lower ones. A sputtered or ALD film isn't made so, and its structure may differ.", "known_errors": "At 14 sites of seven such defects in two compositions, r²SCAN's search was repeated with about twice the starts and paths. Two, of F and Cl in an O's place, found lower starts and hadn't ended. Of the others' 14 lowest barriers, eight stayed within 0.05 eV, and six fell, by 3 to 23%, so a lower hop is often missed. Converged again in cells four times as large, in r²SCAN at the lower cutoff, 13 barriers moved by 0.06 eV (root mean square; 4% of their mean), and one of them by about 20%. Another, which moves 26 atoms, didn't converge there. At the same structures, 94 r²SCAN barriers, none of them O₂'s, differed in VASP by 0.05 eV (root mean square; 4% of their mean), and the oxide ion's by 9%. Against the RPA at the same structures, 131 barriers of F, Cl, N₂ and the oxide ion differed by 8% in r²SCAN, 4% in HSE06, 5% in DD-PBE0 and 14% in HISS (root mean squares, over their mean of 1.3 eV). These defects' prefactors weren't tested, and nor was the harmonic approximation.", "lab_check": "We know of no measured barrier or rate that is surely this defect's, so these values are unchecked.", "cell": {"atoms": "In12 Ga36 Zn24 O96", "side_Å": 12.93, "film's_density_g/cm³": 5.48}, "site": "cell 7, site 107, an O that was chosen beside its cell's widest void", "charges": [{"charge": "0", "start": {"it_is": "an N₂ molecule", "bonds": ["N–N at 1.094 Å"], "its_anions": [{"atom": "N", "its_metals_(and_how_many_O_each_has)": "none", "Bader_charge_e": -0.04}, {"atom": "N", "its_metals_(and_how_many_O_each_has)": "none", "Bader_charge_e": -0.03}]}, "search": "12 relaxations at neighbouring places, 7 NEBs and 5 saddles, some of which may be the same", "hops": [{"hop": "N₂ moves to another place", "its_move_Å": 3.52, "saddles_on_the_way": 1, "film's_change": {"furthest_move": "N by 3.61 Å", "move_over_0.5_Å": "2 N", "bonds_broken": "1 Zn–O", "bonds_made": "1 Zn–O"}, "saddle": {"its_unstable_mode_moves_most": "N", "bonds": ["N–N at 1.099 Å"], "its_anions": [{"atom": "N", "its_metals_(and_how_many_O_each_has)": "none", "Bader_charge_e": 0.02}, {"atom": "N", "its_metals_(and_how_many_O_each_has)": "none", "Bader_charge_e": -0.11}], "atoms_within_3.5_Å_of_the_moving_N_xyz": "N 0.00 0.00 0.00; N 0.83 0.47 -0.54; Ga -1.36 0.36 -2.13; O 1.41 0.36 2.22; Ga 1.97 -1.23 1.57; O -1.66 1.95 -1.27; O -2.51 -0.81 -1.21; O 0.90 -2.61 1.00; O 0.15 -0.20 -2.94; O 2.71 -1.22 -0.13; Zn -0.40 0.16 3.00; In -1.21 2.88 0.47; O 0.88 3.05 0.19; Zn 1.98 2.03 1.45; O -1.08 1.92 2.32; Zn 1.58 -2.81 -0.89", "imaginary_wavenumber_cm⁻¹": 50}, "end": {"it_is": "an N₂ molecule", "bonds": ["N–N at 1.096 Å"], "its_anions": [{"atom": "N", "its_metals_(and_how_many_O_each_has)": "none", "Bader_charge_e": -0.05}, {"atom": "N", "its_metals_(and_how_many_O_each_has)": "none", "Bader_charge_e": -0.05}]}, "end_over_the_start_eV": {"r²SCAN": 0.1, "HSE06": 0.18, "DD-PBE0": 0.17, "HISS": 0.18, "HSE06, relaxed": 0.18}, "barrier_eV": {"r²SCAN": 0.28, "HSE06": 0.32, "DD-PBE0": 0.32, "HISS": 0.33, "HSE06, relaxed": 0.32}, "barrier's_range_across_methods": {"eV": 0.04, "percent_of_their_mean": 14}, "zero-point_change_eV": 0.0, "rates": {"100 °C": {"prefactor_THz": 2.0, "log10_of_the_rate_per_second": {"r²SCAN": 8.5, "HSE06": 8.0, "DD-PBE0": 8.0, "HISS": 7.9, "HSE06, relaxed": 8.0}, "range_in_decades": 0.6}, "250 °C": {"prefactor_THz": 1.9, "log10_of_the_rate_per_second": {"r²SCAN": 9.5, "HSE06": 9.2, "DD-PBE0": 9.2, "HISS": 9.1, "HSE06, relaxed": 9.2}, "range_in_decades": 0.4}, "400 °C": {"prefactor_THz": 1.9, "log10_of_the_rate_per_second": {"r²SCAN": 10.1, "HSE06": 9.9, "DD-PBE0": 9.9, "HISS": 9.8, "HSE06, relaxed": 9.9}, "range_in_decades": 0.3}}}], "barriers_of_the_other_hops_that_were_found,_in_r²SCAN_at_the_lower_cutoff_eV": [2.1, 2.23, 2.49]}], "note_on_the_runs": "A run of rough relaxations has up to four, with the time of all and the steps of the longest.", "run_times": ["rough r²SCAN relaxations of a search, in our DFT code, 3 runs (170 atoms): 741 to 2,449 s each on 4 vCPUs (AMD EPYC, Intel Xeon).", "rough r²SCAN bands, with their saddles and descents, in our DFT code, 7 runs (170 atoms): 288 to 4,695 s each on 4 vCPUs (AMD EPYC, Intel Xeon).", "r²SCAN saddle search and single point, in our DFT code (170 atoms): 257 s on 8 vCPUs (AMD EPYC).", "single points in HSE06, DD-PBE0, HISS, with the search for lower states, in our DFT code, 2 runs (170 atoms): 42 to 46 s each on one H100.", "HSE06 saddle search and single point, in our DFT code (170 atoms): 65 s on one H100.", "r²SCAN relaxation and single point, in our DFT code (170 atoms): 203 s on 8 vCPUs (AMD EPYC).", "HSE06 relaxation and single point, in our DFT code (170 atoms): 23 s on one H100.", "the whole cell's rough r²SCAN force constants, by finite differences, in our DFT code, 2 runs (170 atoms): 208 to 247 s each on one H100."]}